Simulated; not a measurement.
{"material": "P6₃/mmc Ru(0001) on P-3m1 CaMg₂N₂(0001)", "family": "metals on semiconductors and insulators", "design": {"substrate": "CaMg2N2", "film": "Ru", "fit": 1}, "method": "One abrupt interface between two stoichiometric slabs in vacuum, at 0 K, with the film strained to the substrate. Indices are on the axes of each space group's standard setting. Each crystal was relaxed beforehand in r²SCAN+rVV10 in VASP. The learned potential PET-MAD ranked its faces and endings, and with D3 chose the arrangement, and but for magnetic metals and some other magnets set the film's thinning and inner displacements and each slab's far face, which DFT holds as they are. r²SCAN+rVV10 in our DFT code (PAW, 480 eV, dipole correction) relaxed up to 6 Å on each side of the interface, and the same atoms of each slab alone, for up to three pairs of endings. The values are those of the pair with the highest work of separation less the cost of its two cuts, which is the potential's less what the bare slabs gain in DFT. Band edges are those of the unstrained bulk crystals in HSE06, plus any spin–orbit shift from r²SCAN in VASP, lined up by the atoms' potentials in each slab's middle, and followed to the interface along any field there.", "check_against_measurements": {"summary": "The barriers were compared with published measurements on 249 pairs, whatever face was measured and with a pair's two barriers related by its measured gap, and were 0.45 eV off for electrons and 0.53 for holes (root mean square), with the largest misses on wide gaps. Their differences between two substrates under one metal beat predicting none, though for electrons only narrowly without the gaps of over 5 eV, but those between two metals on one substrate didn't: they were 0.44 eV off against 0.38, though 70% of those measured at 0.2 eV or more had the right sign. The works were compared with those of 62 pairs, mostly from liquid drops on ceramics or glass and then raised by 28% (the median by which the solid metals' calculated surface energies exceed their liquids' measured surface tensions), and were 0.76 J/m² too high on average, most of all on nitrides, SiC and diamond, and their differences were worse than predicting none (1.04 against 0.54 J/m²). The dipole is unchecked. Where two metals' barriers were calculated to differ by 0.65 eV or more, the measured difference was typically a third of that, so a ranking of metals is the calculation's, and may not hold in real contacts. The 25 electron barriers that were calculated at 0.6 eV or less, with 1.5 eV or more for holes, were 0.5 eV too low on average. About a fifth of the library was added after this comparison: most of its magnets, ordered alloys and semimetals, every crystal of over 24 atoms, and those with Pr, Nd or a noble gas. Eleven electron barriers with those metals, seven of them Cr's, were then 0.77 eV off, or 0.43 without Cr on BN, which was 2.2 eV too low. Three more were stopped unfinished.", "properties": {"electron barrier": {"bar": "missed, with an error in a change of substrate of 0.63 eV, against a bar of 0.40 and 1.31 for predicting no change", "least_change_taken_as_resolved": "0.65 eV"}, "hole barrier": {"bar": "missed, with an error in a change of substrate of 0.80 eV, against a bar of 0.40 and 1.71 for predicting no change", "least_change_taken_as_resolved": "0.8 eV"}}, "failed": {"a barrier's change between two metals on one substrate": "an error of 0.44 eV, against a bar of 0.40 and 0.38 for predicting no change", "work of separation": "an error in a change of 1.04 J/m², against a bar of 0.45 and 0.54 for predicting no change"}}, "known_limit": "Against measurements of liquid metals on crystals with a gap, this method's works of separation did worse than predicting no change. They are those of ideal, clean faces, and can be many times the measured ones, above all on diamond, SiC and nitrides.", "warnings": ["Nothing tests how far the two crystals would react in time, or whether this interface could be grown. Other faces, endings or oxygen contents can give very different values."], "substrate": {"formula": "CaMg2N2", "space_group": "P-3m1", "lattice_lengths_A": [3.523, 3.523, 6.041], "face": "(0001)", "cells_in_the_ending": 1, "outer_planes_before_relaxing": "Mg, N at 0.6 Å, Ca at 2.2 Å", "on_the_relaxed_bare_face": "each element's outermost atom lies at a depth of 0.0 Å for Mg, 0.6 Å for N and 2.2 Å for Ca", "hse06_gap_eV": 3.31, "r2scan_rvv10_gap_without_spin_orbit_coupling_eV": 2.78, "spin_orbit_coupling_included": false, "bare_ionisation_energy_eV": 3.78, "bare_electron_affinity_eV": 0.47}, "film": {"formula": "Ru", "space_group": "P6_3/mmc", "lattice_lengths_A": [2.699, 2.699, 4.267], "face": "(0001)", "cells_in_the_ending": 1, "outer_planes_before_relaxing": "Ru, Ru at 2.1 Å", "note": "The lattice lengths are the unstrained crystal's, and the bare levels the strained film's.", "bare_work_function_eV": 5.19}, "fit": "7 cells of Ru(0001) on 4 of CaMg₂N₂(0001), with [41-50] along [11-20], in 43.0 Å² and 102 atoms; the film is strained by −1.3% and −1.3% in the plane and +0.8% along its normal", "values": {"electron_barrier_eV": 2.58, "hole_barrier_eV": 0.73, "work_of_separation_J_per_m2": 1.45, "shortest_distance_across_A": 2.73, "interface_dipole_eV": 2.14}, "standard_errors": {}, "definitions": {"electron_barrier_eV": "The substrate's conduction edge less the Fermi level.", "hole_barrier_eV": "The Fermi level less the substrate's valence edge.", "work_of_separation_J_per_m2": "The energy to part the interface into two relaxed slabs, with the film still strained.", "shortest_distance_across_A": "The shortest distance between an atom of the substrate and one of the film.", "interface_dipole_eV": "How far joining raises the film's levels against the substrate's, from where a common vacuum level puts them."}, "search": ["the learned potential PET-MAD, with D3's dispersion, relaxed 32 placings, and has a work of separation of 1.68 J/m² for this one", "CaMg₂N₂ ends, before relaxing and in one cell of its face, in Mg, N at 0.6 Å, Ca at 2.2 Å", "Ru ends, before relaxing and in one cell of its face, in Ru, Ru at 2.1 Å"], "other_endings": [], "bonding": "shortest distance across 2.73 Å (Ru–Mg, the film's atom first); contacts within 1.17 times their covalent radii and 0.7 Å of both atoms' shortest: Ru–Mg 27.9 per nm² at 2.73–3.22 Å", "structure": {"cell_A": [[7.046, 0.0, 0.0], [-3.523, 6.102, 0.0], [0.0, 0.0, 43.2]], "symbols": "Mg N Ca N Mg Mg N Ca N Mg Mg N Ca N Mg Mg N Ca N Mg Mg N Ca N Mg Mg N Ca N Mg Mg N Ca N Mg Mg N Ca N Mg Mg N Ca N Mg Mg N Ca N Mg Mg N Ca N Mg Mg N Ca N Mg Ru Ru Ru Ru Ru Ru Ru Ru Ru Ru Ru Ru Ru Ru Ru Ru Ru Ru Ru Ru Ru Ru Ru Ru Ru Ru Ru Ru Ru Ru Ru Ru Ru Ru Ru Ru Ru Ru Ru Ru Ru Ru", "substrate_atoms": 60, "positions_from_the_learned_potential_A": [[1.76, 1.02, 6.77], [0.0, 2.04, 7.36], [0.01, 0.0, 8.97], [1.76, 1.02, 10.59], [0.0, 2.03, 11.14], [1.76, 1.02, 12.83], [-0.0, 2.03, 13.39], [0.0, 0.0, 15.0], [1.76, 1.02, 16.62], [-0.0, 2.03, 17.18], [1.76, 1.02, 18.88], [0.0, 2.04, 19.39], [-0.01, 0.01, 21.05], [1.76, 1.02, 22.53], [-0.0, 2.03, 23.28], [0.0, 4.07, 6.77], [-1.76, 5.09, 7.36], [-1.75, 3.06, 8.97], [0.0, 4.07, 10.59], [-1.76, 5.09, 11.14], [-0.0, 4.07, 12.83], [-1.76, 5.09, 13.39], [-1.76, 3.05, 15.0], [-0.0, 4.07, 16.62], [-1.76, 5.09, 17.18], [0.0, 4.07, 18.88], [-1.76, 5.08, 19.39], [-1.75, 3.05, 21.05], [-0.0, 4.06, 22.53], [-1.78, 5.11, 23.28], [5.28, 1.02, 6.77], [3.52, 2.04, 7.36], [3.53, 0.0, 8.97], [5.29, 1.02, 10.59], [3.52, 2.03, 11.14], [5.28, 1.02, 12.83], [3.52, 2.03, 13.39], [3.52, 0.0, 15.0], [5.28, 1.02, 16.62], [3.52, 2.03, 17.18], [5.28, 1.02, 18.88], [3.52, 2.04, 19.39], [0.0, 6.1, 21.05], [5.29, 1.01, 22.53], [3.56, 2.03, 23.28], [3.52, 4.07, 6.77], [1.76, 5.09, 7.36], [1.77, 3.06, 8.97], [3.52, 4.07, 10.59], [1.76, 5.09, 11.14], [3.52, 4.07, 12.83], [1.76, 5.09, 13.39], [1.76, 3.05, 15.0], [3.52, 4.07, 16.62], [1.76, 5.09, 17.18], [3.52, 4.07, 18.87], [1.77, 5.08, 19.39], [1.76, 3.04, 21.05], [3.53, 4.07, 22.65], [1.75, 5.06, 23.28], [-2.01, 3.78, 36.43], [3.52, 4.07, 34.36], [-2.01, 3.78, 32.2], [3.52, 4.07, 30.06], [-2.03, 3.77, 27.88], [3.52, 4.07, 25.66], [2.52, 2.91, 36.43], [1.01, 3.2, 34.36], [2.52, 2.91, 32.2], [1.01, 3.19, 30.07], [2.52, 2.93, 27.88], [1.0, 3.22, 25.82], [4.53, 1.16, 36.43], [3.02, 1.45, 34.36], [4.53, 1.16, 32.2], [3.02, 1.46, 30.07], [4.53, 1.18, 27.94], [3.0, 1.41, 25.89], [0.0, 2.04, 36.43], [5.54, 2.33, 34.36], [0.0, 2.03, 32.2], [5.54, 2.33, 30.07], [0.0, 2.04, 27.9], [5.52, 2.31, 25.82], [2.02, 0.29, 36.43], [0.5, 0.58, 34.36], [2.01, 0.29, 32.2], [0.5, 0.58, 30.07], [2.0, 0.29, 27.94], [0.53, 0.57, 25.82], [0.51, 4.65, 36.43], [-1.01, 4.94, 34.36], [0.5, 4.65, 32.2], [-1.01, 4.93, 30.07], [0.52, 4.64, 27.94], [-0.96, 4.94, 25.89], [3.02, 5.52, 36.43], [1.51, 5.81, 34.36], [3.02, 5.52, 32.2], [1.52, 5.81, 30.07], [3.03, 5.51, 27.88], [1.48, 5.85, 25.89]], "relaxed_positions_A": [[1.76, 1.02, 6.77], [0.0, 2.04, 7.36], [0.01, 0.0, 8.97], [1.76, 1.02, 10.59], [0.0, 2.03, 11.14], [1.76, 1.02, 12.83], [0.0, 2.03, 13.39], [0.0, 0.0, 15.0], [1.76, 1.02, 16.62], [0.0, 2.03, 17.18], [1.76, 1.02, 18.88], [0.0, 2.03, 19.42], [-0.01, 0.01, 21.05], [1.76, 1.02, 22.56], [-0.0, 2.04, 23.29], [0.0, 4.07, 6.77], [-1.76, 5.09, 7.36], [-1.75, 3.06, 8.97], [0.0, 4.07, 10.59], [-1.76, 5.09, 11.14], [0.0, 4.07, 12.83], [-1.76, 5.09, 13.39], [-1.76, 3.05, 15.0], [0.0, 4.07, 16.62], [-1.76, 5.09, 17.18], [0.0, 4.07, 18.88], [-1.76, 5.08, 19.43], [-1.75, 3.05, 21.05], [-0.0, 4.06, 22.55], [-1.79, 5.11, 23.29], [5.28, 1.02, 6.77], [3.52, 2.04, 7.36], [3.53, 0.0, 8.97], [5.29, 1.02, 10.59], [3.52, 2.03, 11.14], [5.28, 1.02, 12.83], [3.52, 2.03, 13.39], [3.52, 0.0, 15.0], [5.28, 1.02, 16.62], [3.52, 2.03, 17.18], [5.28, 1.02, 18.88], [3.52, 2.04, 19.43], [0.0, 6.1, 21.06], [5.29, 1.02, 22.55], [3.55, 2.05, 23.29], [3.52, 4.07, 6.77], [1.76, 5.09, 7.36], [1.77, 3.06, 8.97], [3.52, 4.07, 10.59], [1.76, 5.09, 11.14], [3.52, 4.07, 12.83], [1.76, 5.09, 13.39], [1.76, 3.05, 15.0], [3.52, 4.07, 16.62], [1.76, 5.09, 17.18], [3.52, 4.07, 18.88], [1.76, 5.08, 19.43], [1.76, 3.04, 21.05], [3.52, 4.07, 22.62], [1.76, 5.06, 23.29], [-2.01, 3.78, 36.44], [3.53, 4.07, 34.37], [-2.01, 3.78, 32.21], [3.53, 4.07, 30.03], [-2.02, 3.77, 27.9], [3.52, 4.07, 25.71], [2.52, 2.91, 36.44], [1.01, 3.2, 34.37], [2.52, 2.91, 32.21], [1.01, 3.19, 30.05], [2.51, 2.91, 27.9], [1.01, 3.22, 25.83], [4.53, 1.16, 36.44], [3.02, 1.45, 34.37], [4.53, 1.16, 32.21], [3.02, 1.45, 30.05], [4.53, 1.18, 27.93], [3.01, 1.42, 25.89], [0.0, 2.04, 36.44], [5.54, 2.33, 34.37], [0.0, 2.03, 32.21], [5.54, 2.32, 30.05], [-0.0, 2.03, 27.9], [5.51, 2.32, 25.83], [2.02, 0.29, 36.44], [0.51, 0.58, 34.37], [2.02, 0.29, 32.21], [0.5, 0.58, 30.05], [2.0, 0.28, 27.93], [0.52, 0.57, 25.83], [0.51, 4.65, 36.44], [-1.0, 4.94, 34.37], [0.51, 4.65, 32.21], [-1.0, 4.93, 30.05], [0.52, 4.64, 27.93], [-0.98, 4.94, 25.89], [3.02, 5.52, 36.44], [1.51, 5.81, 34.37], [3.02, 5.52, 32.21], [1.52, 5.81, 30.05], [3.03, 5.52, 27.9], [1.49, 5.84, 25.89]], "largest_force_eV_per_A": 0.046}, "run_times": ["structure search with the learned potential PET-MAD and D3 (102 atoms): 105 s on 16 vCPUs (AMD EPYC).", "r²SCAN+rVV10 potentials and edges of a bulk crystal in our DFT code (5 atoms): 5 s on 16 vCPUs (AMD EPYC).", "HSE06 band edges of a bulk crystal in our DFT code (5 atoms): 5 s on 16 vCPUs (AMD EPYC).", "r²SCAN+rVV10 relaxation of a slab in our DFT code, 3 runs (42 to 102 atoms): 78 to 1,521 s each on 16 vCPUs (AMD EPYC, Intel Xeon).", "r²SCAN+rVV10 single point of a slab in our DFT code, 3 runs (42 to 102 atoms): 63 to 381 s each on 16 vCPUs (AMD EPYC, Intel Xeon)."]}